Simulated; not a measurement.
{"property": "ideal tensile strength", "host": "Cu", "host_structure": "fcc", "load": "tension along [1 1 0]", "guest": "Mo on 1 of 16 Cu sites", "cell": "Cu15Mo", "series": ["The ideal strength of fcc Cu in tension along [1 1 0], with a guest on 1 of 16 Cu sites", "The ideal strength of fcc Cu in tension along [1 1 0], by its share of Mo on Cu sites"], "definition": "The crystal is stretched along [1 1 0], which is z, with its atoms and the other five stresses relaxed. The x axis is along [0 0 1]. The guests form an ordered, neutral superlattice, whether or not so much would dissolve. Its planes of guests can set the peak, so a random solution's strength may be quite different. The ideal strength is the first peak of the true stress against the engineering strain, along a path that keeps the cell's periodicity and the symmetry that the load leaves. It is an upper bound for a crystal with no defects, and real ones usually fail far below it.", "method": "r²SCAN, PBEsol and RPBE each relaxed the crystal and followed its own path, in VASP 6.6.1 (a patched build), in a cell of 16 atoms with 729 k-points and Methfessel–Paxton smearing of 0.5 eV. All values are from plane waves to 600 eV and the PAW datasets Cu_GW and Mo_sv_GW. Stresses were corrected for the basis's Pulay stress. An optimiser of ours relaxed whatever the load's symmetry leaves free, until what was left should change the stress by about 1% or 0.02 GPa, though a point, even the peak, can be some 6% high where the crystal is about to give way. The highest point was then nudged, within that symmetry, and relaxed again more tightly. A fall of under 2% or 0.12 GPa isn't counted as a peak. The peak is the highest calculated point, so its strain can be off by half a step, and its stress can be about 2% low. The runs had no spin. With no load, the cell was also relaxed from a shake, which found nothing over 0.015 eV lower. The pure host's path, on its own usual k-mesh, was tested near its highest stress, and further back if it was unstable there. The test took the phonons by finite displacements (Phonopy), at the 32 wavevectors of a supercell of 32 atoms with 288 k-points, and long waves in every direction from the elastic constants under that stress. It misses instabilities at other wavevectors, and any that has healed by that strain. Wavevectors are in the conventional cell's reciprocal vectors. There is no spin–orbit coupling, zero-point motion or temperature.", "known_errors": "Values of this sort haven't been checked against measurements. In a sample of cases, a finer k-mesh with less smearing moved most peaks by under 1%, but several metals' by up to 7%. Where a curve pauses, the mesh can also decide whether that pause counts as the first peak, and so change the value severalfold. Single points in a second code, our DFT code, on the same structures gave most peak stresses within 2%, and all over 1 GPa within 6%. A metal's first slope is less certain than its peak. In tests of a metal with a guest, the finer mesh moved changes from the pure host of under 20% by up to 2 percentage points, so a smaller change means little.", "doubts": ["Some of these results are doubtful; see the notes after them."], "peak_stress_GPa": {"r2SCAN": 4.7, "PBEsol": 4.86, "RPBE": 3.98}, "agreement": "The methods span 0.88 GPa, or 19% of their mean size.", "strain_at_the_peak_percent": {"r2SCAN": 6.9, "PBEsol": 6.9, "RPBE": 6.8}, "how_the_path_ends": {"r2SCAN, PBEsol and RPBE": "The stress passes through a smooth peak."}, "earlier_instability": "Whether a distortion that the path forbids sets in earlier wasn't tested. In r²SCAN, in the pure host, no tested phonon or long wave is clearly unstable at a strain of 6.2%, where the stress is 98% of its highest.", "pure_host_peak_stress_on_the_same_k_points_GPa": {"r2SCAN": 5.43, "PBEsol": 5.67, "RPBE": 4.43}, "change_from_the_pure_host_percent": {"r2SCAN": -13.5, "PBEsol": -14.4, "RPBE": -10.2}, "agreement_on_the_change": "The methods agree on the sign. They span 4.2 percentage points, or 33% of their mean size.", "unstrained_crystal": {"space_group": "Im-3m (229)", "conventional_cell_to_which_the_indices_refer_as_a_mean_over_the_supercell": {"r2SCAN": {"a_ang": 3.61}, "PBEsol": {"a_ang": 3.599}, "RPBE": {"a_ang": 3.704}}, "volume_that_the_guest_adds_good_to_about_1_r2SCAN_ang3": 5.7, "structure_r2SCAN": {"cell_ang": [[3.61, 0.0, 5.106], [3.61, -5.106, 0.0], [3.61, 5.106, 0.0]], "atoms_ang": ["Cu 1.824 1.290 1.290", "Cu 3.610 2.553 2.553", "Cu 5.396 3.816 3.816", "Cu 1.824 -1.290 1.290", "Cu 3.610 0.000 2.526", "Cu 5.435 1.290 3.816", "Cu 3.610 2.526 0.000", "Cu 3.610 -2.553 2.553", "Cu 5.435 -1.290 3.816", "Cu 3.610 0.000 0.000", "Cu 5.396 1.290 1.290", "Cu 5.396 -3.816 3.816", "Cu 3.610 -2.526 0.000", "Cu 5.396 -1.290 1.290", "Cu 7.220 0.000 2.580", "Mo 0.000 0.000 0.000"]}}, "path_r2SCAN": {"columns": ["strain_percent", "stress_GPa", "energy_meV_per_atom", "volume_change_percent", "strain_along_x_percent", "strain_along_y_percent", "the_Cu–Cu_bond_that_stretches_most_ang"], "rows": ["0.0 | -0.01 | 0.0 | 0.0 | 0.0 | 0.0 | 2.526", "1.0 | 1.3 | 0.5 | 0.3 | -0.9 | 0.2 | 2.556", "2.5 | 2.89 | 2.8 | 0.6 | -2.3 | 0.5 | 2.603", "5.0 | 4.38 | 9.5 | 1.1 | -4.8 | 1.2 | 2.683", "6.2 | 4.66 | 13.5 | 1.2 | -6.2 | 1.6 | 2.723", "6.9 | 4.7 | 15.6 | 1.2 | -7.1 | 1.9 | 2.744", "7.5 | 4.67 | 17.5 | 1.2 | -7.9 | 2.2 | 2.763", "8.1 | 4.53 | 19.5 | 1.3 | -8.7 | 2.6 | 2.783", "8.8 | 4.26 | 21.3 | 1.2 | -9.6 | 3.0 | 2.802", "10.0 | 3.38 | 24.6 | 1.0 | -11.9 | 4.2 | 2.84"]}, "path_PBEsol_strain_percent_and_stress_GPa": "0.0 0.03; 1.0 1.35; 2.5 2.99; 5.0 4.54; 6.2 4.83; 6.9 4.86; 7.2 4.85; 7.5 4.85; 7.8 4.74; 8.1 4.67; 8.8 4.42; 10.0 3.55", "path_RPBE_strain_percent_and_stress_GPa": "0.0 -0.02; 1.0 1.03; 2.5 2.36; 5.0 3.69; 6.2 3.94; 6.8 3.98; 7.5 3.93; 10.0 3.1", "at_the_highest_stress_r2SCAN": {"space_group": "Fmmm (69)", "stresses_xx_yy_zz_yz_xz_xy_GPa_tension_positive": [0.02, 0.01, 4.7, 0.0, 0.0, 0.0], "bonds_in_the_cell_with_their_lengths_unstrained_and_here_ang": ["2 Cu–Cu: 2.53 to 2.74", "4 Cu–Cu: 2.58 to 2.78", "4 Cu–Cu: 2.55 to 2.73", "4 Cu–Cu: 2.53 to 2.68", "2 Cu–Mo: 2.58 to 2.71", "2 Cu–Cu: 2.53 to 2.59", "4 Cu–Cu: 2.58 to 2.64", "8 more sets", "8 Cu–Cu: 2.53 to 2.50", "8 Cu–Cu: 2.58 to 2.53", "8 Cu–Cu: 2.53 to 2.48"], "structure": {"cell_ang": [[3.354, 0.0, 5.458], [3.354, -5.204, 0.0], [3.354, 5.204, 0.0]], "atoms_ang": ["Cu 1.704 1.318 1.389", "Cu 3.354 2.602 2.729", "Cu 5.004 3.886 4.069", "Cu 1.704 -1.318 1.389", "Cu 3.354 0.000 2.744", "Cu 5.059 1.318 4.069", "Cu 3.354 2.592 0.000", "Cu 3.354 -2.602 2.729", "Cu 5.059 -1.318 4.069", "Cu 3.354 0.000 0.000", "Cu 5.004 1.318 1.389", "Cu 5.004 -3.886 4.069", "Cu 3.354 -2.592 0.000", "Cu 5.004 -1.318 1.389", "Cu 6.709 0.000 2.714", "Mo 0.000 0.000 0.000"]}}, "notes_on_the_results": {"doubts": ["At the highest stress, r²SCAN has a state with moments of up to 0.57 μB that is 0.9 meV an atom lower. On the same structure its stress is about 4.61 GPa, against 4.7 without spin."]}, "run_times": ["r²SCAN relaxation of the crystal, in VASP, 2 runs (1 atoms): 19 to 227 s each on 16 vCPUs (AMD EPYC).", "r²SCAN relaxations of the crystal with its guest, in VASP (16 atoms): 1,989 s on 32 vCPUs (AMD EPYC).", "r²SCAN relaxations along the path, in VASP, 5 runs (16 atoms): 815 to 2,611 s each on 32 vCPUs (AMD EPYC, Intel Xeon).", "r²SCAN relaxations along the path, in VASP, 3 runs (1 atoms): 494 to 1,448 s each on 16 vCPUs (AMD EPYC).", "r²SCAN phonons and stiffness of the unstrained crystal, in VASP (32 atoms): 7,975 s on 32 vCPUs (AMD EPYC).", "r²SCAN phonons and stiffness of the strained crystal, in VASP (32 atoms): 3,327 s on 32 vCPUs (AMD EPYC).", "r²SCAN single point at the peak, and a trial of moments, in VASP (16 atoms): 1,885 s on 32 vCPUs (AMD EPYC).", "PBEsol relaxation of the crystal, in VASP (16 atoms): 511 s on 32 vCPUs (AMD EPYC).", "PBEsol relaxations along the path, in VASP, 5 runs (16 atoms): 928 to 1,550 s each on 32 vCPUs (AMD EPYC).", "PBEsol relaxation of the crystal, in VASP (1 atoms): 31 s on 16 vCPUs (AMD EPYC).", "PBEsol relaxations along the path, in VASP (1 atoms): 369 s on 16 vCPUs (AMD EPYC).", "RPBE relaxation of the crystal, in VASP (16 atoms): 385 s on 32 vCPUs (AMD EPYC).", "RPBE relaxations along the path, in VASP, 4 runs (16 atoms): 1,322 to 2,593 s each on 32 vCPUs (AMD EPYC).", "RPBE relaxation of the crystal, in VASP (1 atoms): 19 s on 16 vCPUs (AMD EPYC).", "RPBE relaxations along the path, in VASP (1 atoms): 271 s on 16 vCPUs (AMD EPYC)."]}